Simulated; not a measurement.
{"formula": "Ba2AuO3", "space_group": "Cmcm", "property": "orbital make-up of the electronic states", "method": {"name": "r²SCAN, with Löwdin's projections of the states", "program": "our DFT code", "known_error": "In our tests on 61 crystals, our DFT code and VASP agreed within 0.05 eV on a centre and 1 point on a share nine times in ten, but another choice of orbitals often changes a share by 10 to 60% of itself, and typically moves a centre by 0.1 eV, or by 0.3 for an early metal's d and 0.7 for a metal's p."}, "notes": ["Our DFT code projects the states on free atoms' orbitals, made orthogonal by Löwdin's method, and our own script averages over energy, so counts and shares are approximate.", "A shell's centre is the mean energy of the middle 80% of its filled states, over all its element's atoms, and its marks are the means around their 10% and 90% points. Its count includes its share of the bonds, so a formally empty shell has one too.", "What a shell has below the lowest energy that is counted, as in the 2s bands of N, O and F, is left out, so its count can be short.", "Energies are from the valence-band top, and states are counted down to −12 eV, or −17 for Ba 5p. A shell may have gaps between its marks, so its centre is a mean and needn't be a level. Weight in a distant band can pull a mark far out, and the centre too.", "The shares of the highest filled and the lowest empty state are means over any states that are degenerate with them. Those within 0.3 eV can differ, since a flatter band nearby can outweigh that state.", "The rest of the states lies in shells that aren't named, such as most elements' outer s, or in no orbital, as between the atoms. Most metals' empty p shells aren't projected on, so their neighbours' counts and shares take in part of that weight.", "The empty d shell of Ba is projected on for the shares, and not for the counts.", "The d shell of Ba is wide enough to take in part of the neighbours' states, so its weight in the filled states can be too high.", "These states are calculated without spin–orbit coupling, which would split Au 5d and Ba 5p.", "The remaining notes are on the crystal's structure and ground state.", "In our tests on compounds of Rh, Ir, Pd, Pt or Au with oxygen or a halogen, the gap in r²SCAN was typically 30 to 50% narrower than HSE06's, which may itself be too wide."], "values": {"filled_shells": {"Ba 5p": {"electrons_per_atom": 5.9, "centre_eV": -11.23, "lower_mark_eV": -11.7, "upper_mark_eV": -10.3}, "Au 5d": {"electrons_per_atom": 9.1, "centre_eV": -3.34, "lower_mark_eV": -5.3, "upper_mark_eV": -0.6}, "O 2p": {"electrons_per_atom": 5.3, "centre_eV": -1.91, "lower_mark_eV": -4.8, "upper_mark_eV": -0.4}}, "shares_within_0.3_eV_of_the_valence_band_top_percent": {"O 2p": 64, "Au 5d": 27, "Ba 5d": 4, "the rest": 5}, "shares_within_0.3_eV_of_the_conduction_band_bottom_percent": {"O 2p": 43, "Au 5d": 31, "Ba 5d": 15, "the rest": 11}, "shares_of_the_highest_filled_state_percent": {"O 2p": 69, "Au 5d": 26, "Ba 5d": 2, "the rest": 4}, "shares_of_the_lowest_empty_state_percent": {"O 2p": 34, "Au 5d": 27, "Ba 5d": 27, "the rest": 12}}, "structure": {"cell": {"a": 13.078, "b": 5.909, "c": 11.496}, "sites": [["Ba", "8e", 0.3554, 0, 0], ["Ba", "8g", 0.1449, 0.0725, 0.25], ["Au", "4a", 0, 0, 0], ["Au", "4c", 0, 0.6187, 0.25], ["O", "8e", 0.1559, 0, 0], ["O", "8f", 0, 0.2635, 0.109], ["O", "8g", 0.1566, 0.6043, 0.25]], "relaxed_in": "r²SCAN", "starting_structure": "a guess, made by putting other elements into another crystal's structure, and relaxing or resizing it with learned potentials"}, "ground_state": {"method": "r²SCAN", "program": "our DFT code", "energy_above_hull_meV_per_atom": 0, "magnetic_order": "none"}, "notes_on_the_results": {"notes": ["The highest energy at which Ba 5p holds most of the states is −10.78 eV, and the next band begins 4.85 eV above that."]}, "run_times": {"this_property": ["Our DFT code, r²SCAN single point with density of states, 2 runs (24 atoms, 75 k-points, 605-point k-mesh for the density of states): 49 to 54 s each on 16 vCPUs (AMD EPYC).", "Of these, the runs added for the analysis of the shells (methods run: r²SCAN) used 14 vCPU-minutes.", "Of these, the runs added for the analysis of the band edges (methods run: r²SCAN) used 13 vCPU-minutes.", "A calculation may also rest on runs that weren't added for it."]}}